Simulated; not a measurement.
{"series": "Adsorption of AlEt3 on the hydroxylated (100) faces of Si and Ge", "what_changes": "the share of Ge", "about": "These values are gathered from the members' own records, and the series may have further members that aren't given here. A pair of members is compared in the methods that have both. The methods disagree on it if two put it in opposite orders, each by more than any stated margin, and it's otherwise too close to tell if one is within that margin. Signs are counted likewise. A percentage is null where the mean size is within the margin. Agreement between methods doesn't show that they're right.", "quantities": [{"quantity": "adsorption energy, in eV", "methods_and_checks": ["Plane-wave PAW DFT, with one adsorbate in a periodic slab's cell. A learned potential proposed the poses, r²SCAN+rVV10 relaxed the best, and the other functionals took its lowest structure, which they relaxed again on metals and left as it was elsewhere, so another form may be lower in them. Each value is for the lowest structure found in which the adsorbate stays whole, counted from the clean slab and the free adsorbate, and is negative for binding. A member that reacted in every start, or in effect in its lowest structure, is missing. Reactions weren't searched for and no barrier was calculated, so a member with no remark on a lower product may be only metastable too. Members can also differ in their cell, as each one's coverage shows, and unlike surfaces in their slab's thickness and in how fully they're ended."], "members": [{"member": "Si(100)-(2×1), with one OH and one H on each dimer, and every OH on the same side of the row", "note": "0.8 per nm²; Al bonded to the surface's O at 1.95 Å; counted from a metastable form of the clean slab; counted from the monomer, though its vapour can be largely dimers; its class is unchecked against measurements", "r²SCAN+rVV10": -1.42, "rev-vdW-DF2": -1.28, "RPBE-D3": -1.16, "HSE06-D3": -1.46, "ωB97M-V": -1.5}, {"member": "Si₀.₅Ge₀.₅(100), with OH on each dimer's Si and H on its Ge, on alternate sides of the row", "note": "0.8 per nm²; Al bonded to the surface's O at 1.96 Å; counted from the monomer, though its vapour can be largely dimers; the search also met a lower product of a reaction, at -1.69 eV in r²SCAN+rVV10; its class is unchecked against measurements", "r²SCAN+rVV10": -1.51, "rev-vdW-DF2": -1.34, "RPBE-D3": -1.28, "HSE06-D3": -1.57, "ωB97M-V": -1.56}, {"member": "Ge(100)-(2×1), with one OH and one H on each dimer, and every OH on the same side of the row", "note": "0.8 per nm²; Al bonded to the surface's O at 1.91 Å; counted from the monomer, though its vapour can be largely dimers; the search also met a lower product of a reaction, at -2.89 eV in r²SCAN+rVV10; its class is unchecked against measurements", "r²SCAN+rVV10": -1.67, "rev-vdW-DF2": -1.48, "RPBE-D3": -1.35, "HSE06-D3": -1.69, "ωB97M-V": -1.73}], "agreement": {"margin": 0.05, "all methods": {"on_each_member's_sign": {"agree": 3, "disagree": 0}, "on_each_pair's_order": {"agree": 3, "disagree": 0}}, "rev-vdW-DF2 against r²SCAN+rVV10": {"on_each_member's_sign": {"agree": 3, "disagree": 0}, "on_each_pair's_order": {"agree": 3, "disagree": 0}, "mean_difference": 0.167, "mean_absolute_difference_as_percent_of_the_mean_size": 10.9, "mean_absolute_difference_in_changes_between_members_as_percent_of_their_mean_size": 20.0}, "RPBE-D3 against r²SCAN+rVV10": {"on_each_member's_sign": {"agree": 3, "disagree": 0}, "on_each_pair's_order": {"agree": 3, "disagree": 0}, "mean_difference": 0.27, "mean_absolute_difference_as_percent_of_the_mean_size": 17.6, "mean_absolute_difference_in_changes_between_members_as_percent_of_their_mean_size": 36.0}, "HSE06-D3 against r²SCAN+rVV10": {"on_each_member's_sign": {"agree": 3, "disagree": 0}, "on_each_pair's_order": {"agree": 3, "disagree": 0}, "mean_difference": -0.04, "mean_absolute_difference_as_percent_of_the_mean_size": 2.6, "mean_absolute_difference_in_changes_between_members_as_percent_of_their_mean_size": 16.0}, "ωB97M-V against r²SCAN+rVV10": {"on_each_member's_sign": {"agree": 3, "disagree": 0}, "on_each_pair's_order": {"agree": 3, "disagree": 0}, "mean_difference": -0.0633, "mean_absolute_difference_as_percent_of_the_mean_size": 4.1, "mean_absolute_difference_in_changes_between_members_as_percent_of_their_mean_size": 12.0}}}]}